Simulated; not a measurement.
{"series": "Thermal ALD on D0₂₃-ZrAl₃(110) with Al(CH3)2Cl and then H2", "what_changes": "the metal's precursor", "about": "These values are gathered from the members' own records, and the series may have further members that aren't given here. A pair of members is compared in the methods that have both. The methods disagree on it if two put it in opposite orders, each by more than any stated margin, and it's otherwise too close to tell if one is within that margin. Signs are counted likewise. A percentage is null where the mean size is within the margin. Agreement between methods doesn't show that they're right.", "quantities": [{"quantity": "the lowest temperature at which the film grows, limited or not, in K", "methods_and_checks": ["Our own mean-field simulations of thermal ALD on one face of the film, every 25 °C from 50 to 650 °C, with rate constants from plane-wave DFT: rev-vdW-DF2's structures and vibrations, and each functional's single points. The model has only the film's own surface and buries free carbon only where a quantity says so, so it can miss the decomposition that ends a real window. It assumes that by-products never return, so that an uphill cycle can run, that a dose of Si or B limits itself, and that just one layer of a compound film can react in a cycle, and mixes freely. It also assumes that H and a co-reactant's own species don't crowd the precursor's, though in DFT's layers they do. Many windows rest on that, so a note gives rev-vdW-DF2's value with shared crowding where it differs. Each cycle has its own list of steps, whose choice can change a carbon-bearing precursor's growth hundreds of times, and decide whether there is any. A full layer can jam, since a step's products need their whole size in it, which can give a false lack of growth. Growth can be very sensitive to those sizes: making one residue 7% smaller cut one cycle's a hundredfold, and giving fragments that differ only in H their own sizes, in place of one, moved some onsets by over 200 K, in several functionals alike. Growth counts as the film's where it's near its composition, the precursor doesn't go on depositing with its residues, and no one foreign solid stays favoured, with over one atom a nm² of its foreign elements on the face, through all the doses (in unlimited growth, the precursor's) of the last cycle, or of most of the last ones where they swing. One usually is after some dose, so a real film may be impure. Growth doesn't count as self-limited where a longer dose of the precursor, or of a co-reactant with Al or Zn, was found to raise the deposit steeply, to several layers. All four functionals put every checked deposition from a halide, a carbonyl or RuO4 too far uphill, by about half of its enthalpy's mean size, so a lack of growth, or etching, may be false even where they agree. This model missed our pass mark against published processes (70% of each outcome right, and temperatures within 50 K, better than guessing their median and 75% in order). So did an earlier version, whose cases guided its changes. It ran at its own doses, on flat faces, and is fitted to no case, but wasn't built blind to any. Growth counted, self-limited or not, at any temperature that the paper tried, unless one foreign solid stayed favoured. The figures are rev-vdW-DF2's. Its new cases are too few for a pass. Of 6 processes that grew the metal, it grew it in 3, but all of those are just old cases with one more dose. In 6 that grew an oxide or a nitride, it grew no metal, but nothing else either. For 7 precursors, its temperatures of decomposition were a mean 219 K from the published ones (42% of the absolute temperature; +162 K with its sign), or 120 K (23%; +40 K) if their carbon can become graphite, against 85 K for guessing their median. Many of the published ones are only upper bounds, and one is disputed. On the old cases, which are no test of the changes, it grew the metal in 19 of the 24 that did (RPBE in 4, and rev-vdW-DF2 in 2 if every adsorbate crowds every other), and wrongly in 3 of the 11 that didn't. It was off by 78 K (16%; +58 K) in 18 lowest reported temperatures of growth, against 47 K for guessing, and by 267 K (50%; +255 K) in 8 of decomposition, or 126 K (24%; +37 K) with graphite, against 86 K. Temperatures outside 50 to 650 °C count as those ends, and without graphite 9 of the 15 precursors didn't decompose below 650 °C. Most of the processes that grew the metal burn the ligands of Ru, Rh or Ir, and none confirms the model's growth from a chloride, or of a silicide or an aluminide. The model also missed our pass mark on published processes for Co, Cu, Ni, Pt, W and four nitrides, with no silicide or aluminide among them. They were listed beforehand, but the model was then changed after runs on closely related cycles, and a few weren't calculated. In rev-vdW-DF2 it grew the metal in 13 of 15 that did (7 if every adsorbate crowds every other, and 4 in RPBE), though two of those were only a Cu precursor's own decomposition. The count stayed at 13 until more of nitrogen's steps were added, which made it 14, but that came after these results had been seen, so the gain is no test. It grew the metal in just 2 of 12 more that had been set aside as poorer tests. It grew a conducting nitride in 2 of 10 that did, and only from 450 °C. Of 28 that gave an oxide, another nitride or nothing, it wrongly grew the conductor in 11 (4 with that crowding), and nothing in 14. With O₂ or O₃ as the only co-reactant, all 12 processes of Co, Cu, Ni and W really gave oxides, but it gave the metal in 7. It was off by a mean 122 K (23% of the absolute temperature; +89 K with its sign) in 11 lowest reported temperatures of growth, most of all on the nitrides, against 79 K for guessing their median. In 11 temperatures of decomposition, many only bounds and none on Cu or Ni, it was off by 264 K (51%; +264 K), or 135 K (26%; +84 K) with graphite, against 66 K. Those figures count as 650 °C the 2 that didn't grow below that, and the 7 that didn't decompose (1 with graphite)."], "members": [{"member": "Zr(CH3)2Cp2", "note": "None up to 923 K in rev-vdW-DF2, r²SCAN+rVV10, optB88-vdW and RPBE. The precursor's carbon has no sink in the model's main runs, so any that stays shuts the face, and limits the growth by assumption. A lack of deposition by the precursor alone, or a window's upper end, is therefore no sign that it's stable. In the other limit, if its carbon can also become graphite with no barrier, which may be too easy, the precursor alone first goes on depositing at 500 °C in rev-vdW-DF2. Up to 400 °C the film is etched as ZrCl4 in only some functionals (375 to 400 °C in rev-vdW-DF2; 275 to 400 °C in optB88-vdW; 275 to 300 °C in RPBE), so that may be their error."}, {"member": "Zr(CH3O)(MeCp)2(CH3)", "note": "None up to 923 K in rev-vdW-DF2, r²SCAN+rVV10, optB88-vdW and RPBE. The cycles already deposit from 848 K in rev-vdW-DF2 (solid C), and only the favouring of that solid keeps this from counting. How much of it would form wasn't calculated. The precursor's carbon has no sink in the model's main runs, so any that stays shuts the face, and limits the growth by assumption. A lack of deposition by the precursor alone, or a window's upper end, is therefore no sign that it's stable. In the other limit, if its carbon can also become graphite with no barrier, which may be too easy, the precursor alone still stops up to 650 °C in rev-vdW-DF2. Other residues, or fragments that don't reach bare C, can still shut the face, so that is no sign of stability either. Up to 400 °C the film is etched as ZrCl4 in only some functionals (350 to 400 °C in optB88-vdW), so that may be their error."}, {"member": "Zr(N(CH3)2)3Cp", "note": "None up to 923 K in rev-vdW-DF2, r²SCAN+rVV10, optB88-vdW and RPBE. The precursor's carbon has no sink in the model's main runs, so any that stays shuts the face, and limits the growth by assumption. A lack of deposition by the precursor alone, or a window's upper end, is therefore no sign that it's stable. In the other limit, if its carbon can also become graphite with no barrier, which may be too easy, the precursor alone first goes on depositing at 500 °C in rev-vdW-DF2. Up to 400 °C the film is etched as ZrCl4 in only some functionals (375 to 400 °C in rev-vdW-DF2; 325 to 400 °C in optB88-vdW; 275 to 300 °C in RPBE), so that may be their error."}, {"member": "Zr(N(CH3)2)4", "note": "None up to 923 K in rev-vdW-DF2, r²SCAN+rVV10, optB88-vdW and RPBE. The cycles already deposit from 823 K in rev-vdW-DF2 (solid ZrC), and only the favouring of that solid keeps this from counting. How much of it would form wasn't calculated. Any metal from the precursor by itself grows at this compound face's rates, though it would soon cover the face, so such growth may be false. The precursor's carbon has no sink in the model's main runs, so any that stays shuts the face, and limits the growth by assumption. A lack of deposition by the precursor alone, or a window's upper end, is therefore no sign that it's stable. In the other limit, if its carbon can also become graphite with no barrier, which may be too easy, the precursor alone first goes on depositing at 225 °C in rev-vdW-DF2. Up to 400 °C the film is etched as ZrCl4 in only some functionals (275 to 325 °C in RPBE), so that may be their error. In rev-vdW-DF2 at 300 to 400 °C a dose converts or removes nearly all of the main solid in the one layer within reach, so with a deeper reach it might go on. Near or below the simulated amounts of N*, DFT's layers rebuild the face or react, so their saturation is unsure, and a real face may go on reacting."}, {"member": "ZrBr4", "note": "None up to 923 K in r²SCAN+rVV10 and optB88-vdW. With shared crowding, none. The cycles already deposit from 548 K in rev-vdW-DF2 (solid ZrC) and 548 K in r²SCAN+rVV10 (solid C), and only the favouring of that solid keeps this from counting. How much of it would form wasn't calculated. No calculated solid limits how fast AlHCl2 can leave, so that volatility is assumed. Up to 400 °C the film is etched as ZrCl4 in only some functionals (275 to 400 °C in optB88-vdW; 275 to 325 °C in RPBE), so that may be their error. In rev-vdW-DF2 at 350 to 400 °C a dose converts or removes nearly all of the main solid in the one layer within reach, so with a deeper reach it might go on.", "rev-vdW-DF2": 723.0, "RPBE": 623.0}, {"member": "ZrCl4", "note": "None up to 923 K in r²SCAN+rVV10 and optB88-vdW. With shared crowding, none. The cycles already deposit from 598 K in rev-vdW-DF2 (solid ZrC) and 573 K in r²SCAN+rVV10 (solid C), and only the favouring of that solid keeps this from counting. How much of it would form wasn't calculated. No calculated solid limits how fast AlHCl2 can leave, so that volatility is assumed. In rev-vdW-DF2 at 375 to 400 °C a dose converts or removes nearly all of the main solid in the one layer within reach, so with a deeper reach it might go on.", "rev-vdW-DF2": 723.0, "RPBE": 598.0}, {"member": "ZrCp2Cl2", "note": "None up to 923 K in rev-vdW-DF2, r²SCAN+rVV10, optB88-vdW and RPBE. The precursor's carbon has no sink in the model's main runs, so any that stays shuts the face, and limits the growth by assumption. A lack of deposition by the precursor alone, or a window's upper end, is therefore no sign that it's stable. In the other limit, if its carbon can also become graphite with no barrier, which may be too easy, the precursor alone first goes on depositing at 375 °C in rev-vdW-DF2. Up to 400 °C the film is etched as ZrCl4 in only some functionals (275 to 325 and 375 to 400 °C in optB88-vdW), so that may be their error."}, {"member": "ZrCpCl3", "note": "None up to 923 K in rev-vdW-DF2, r²SCAN+rVV10 and optB88-vdW. The precursor's carbon has no sink in the model's main runs, so any that stays shuts the face, and limits the growth by assumption. A lack of deposition by the precursor alone, or a window's upper end, is therefore no sign that it's stable. In the other limit, if its carbon can also become graphite with no barrier, which may be too easy, the precursor alone first goes on depositing at 450 °C in rev-vdW-DF2. Up to 400 °C the film is etched as ZrCl4 in only some functionals (300 to 325 and 375 to 400 °C in optB88-vdW), so that may be their error.", "RPBE": 698.0}, {"member": "ZrF4", "note": "None up to 923 K in r²SCAN+rVV10 and optB88-vdW. With shared crowding, none. The cycles already deposit from 648 K in rev-vdW-DF2 (solid ZrC) and 598 K in r²SCAN+rVV10 (solid C), and only the favouring of that solid keeps this from counting. How much of it would form wasn't calculated. No calculated solid limits how fast AlHCl2 can leave, so that volatility is assumed. AlF or AlF3 or ZrF3 leaves as fast as its vapour pressure in the model allows at 400 °C in rev-vdW-DF2; 425 to 600 °C in r²SCAN+rVV10; 450 to 475 °C in optB88-vdW. That rate is an upper bound, and the pressure can be several powers of ten off, so any etching, onset or end of growth there is unsure. In rev-vdW-DF2 ZrF4's dose is over 10,000 times its vapour pressure at 50 to 225 °C, so it would probably just condense there. The model doesn't let it, so any growth there may be false. Up to 400 °C the film is etched as ZrCl4 in only some functionals (275 to 400 °C in optB88-vdW; 275 to 325 °C in RPBE), so that may be their error. Whether the film grows up to 400 °C in rev-vdW-DF2 is reversed if a metal atom can join or leave the film with one halogen, as at a kink. In rev-vdW-DF2 at 400 °C a dose converts or removes nearly all of the main solid in the one layer within reach, so with a deeper reach it might go on.", "rev-vdW-DF2": 723.0, "RPBE": 648.0}, {"member": "ZrI4", "note": "None up to 923 K in r²SCAN+rVV10 and optB88-vdW. With shared crowding, none. The cycles already deposit from 548 K in rev-vdW-DF2 (solid ZrC) and 523 K in r²SCAN+rVV10 (solid ZrC), and only the favouring of that solid keeps this from counting. How much of it would form wasn't calculated. No calculated solid limits how fast AlHCl2 can leave, so that volatility is assumed. Up to 400 °C the film is etched as ZrCl4 in only some functionals (275 to 400 °C in optB88-vdW; 275 to 325 °C in RPBE), so that may be their error. In rev-vdW-DF2 at 275 to 400 °C a dose converts or removes nearly all of the main solid in the one layer within reach, so with a deeper reach it might go on.", "rev-vdW-DF2": 723.0, "RPBE": 623.0}], "agreement": {"margin": 25.0, "RPBE against rev-vdW-DF2": {"on_each_member's_sign": {"agree": 4, "disagree": 0}, "on_each_pair's_order": {"agree": 0, "disagree": 0, "too_close_to_tell": 6}, "mean_absolute_difference_as_percent_of_the_mean_size": 13.8, "mean_absolute_difference_in_changes_between_members_as_percent_of_their_mean_size": null}}}, {"quantity": "the lowest temperature at which one dose of the precursor by itself leaves a C atom a nm² in broken ligands, in K", "methods_and_checks": ["Our own mean-field simulations of thermal ALD on one face of the film, every 25 °C from 50 to 650 °C, with rate constants from plane-wave DFT: rev-vdW-DF2's structures and vibrations, and each functional's single points. The model has only the film's own surface and buries free carbon only where a quantity says so, so it can miss the decomposition that ends a real window. It assumes that by-products never return, so that an uphill cycle can run, that a dose of Si or B limits itself, and that just one layer of a compound film can react in a cycle, and mixes freely. It also assumes that H and a co-reactant's own species don't crowd the precursor's, though in DFT's layers they do. Many windows rest on that, so a note gives rev-vdW-DF2's value with shared crowding where it differs. Each cycle has its own list of steps, whose choice can change a carbon-bearing precursor's growth hundreds of times, and decide whether there is any. A full layer can jam, since a step's products need their whole size in it, which can give a false lack of growth. Growth can be very sensitive to those sizes: making one residue 7% smaller cut one cycle's a hundredfold, and giving fragments that differ only in H their own sizes, in place of one, moved some onsets by over 200 K, in several functionals alike. Growth counts as the film's where it's near its composition, the precursor doesn't go on depositing with its residues, and no one foreign solid stays favoured, with over one atom a nm² of its foreign elements on the face, through all the doses (in unlimited growth, the precursor's) of the last cycle, or of most of the last ones where they swing. One usually is after some dose, so a real film may be impure. Growth doesn't count as self-limited where a longer dose of the precursor, or of a co-reactant with Al or Zn, was found to raise the deposit steeply, to several layers. All four functionals put every checked deposition from a halide, a carbonyl or RuO4 too far uphill, by about half of its enthalpy's mean size, so a lack of growth, or etching, may be false even where they agree. This model missed our pass mark against published processes (70% of each outcome right, and temperatures within 50 K, better than guessing their median and 75% in order). So did an earlier version, whose cases guided its changes. It ran at its own doses, on flat faces, and is fitted to no case, but wasn't built blind to any. Growth counted, self-limited or not, at any temperature that the paper tried, unless one foreign solid stayed favoured. The figures are rev-vdW-DF2's. Its new cases are too few for a pass. Of 6 processes that grew the metal, it grew it in 3, but all of those are just old cases with one more dose. In 6 that grew an oxide or a nitride, it grew no metal, but nothing else either. For 7 precursors, its temperatures of decomposition were a mean 219 K from the published ones (42% of the absolute temperature; +162 K with its sign), or 120 K (23%; +40 K) if their carbon can become graphite, against 85 K for guessing their median. Many of the published ones are only upper bounds, and one is disputed. On the old cases, which are no test of the changes, it grew the metal in 19 of the 24 that did (RPBE in 4, and rev-vdW-DF2 in 2 if every adsorbate crowds every other), and wrongly in 3 of the 11 that didn't. It was off by 78 K (16%; +58 K) in 18 lowest reported temperatures of growth, against 47 K for guessing, and by 267 K (50%; +255 K) in 8 of decomposition, or 126 K (24%; +37 K) with graphite, against 86 K. Temperatures outside 50 to 650 °C count as those ends, and without graphite 9 of the 15 precursors didn't decompose below 650 °C. Most of the processes that grew the metal burn the ligands of Ru, Rh or Ir, and none confirms the model's growth from a chloride, or of a silicide or an aluminide. The model also missed our pass mark on published processes for Co, Cu, Ni, Pt, W and four nitrides, with no silicide or aluminide among them. They were listed beforehand, but the model was then changed after runs on closely related cycles, and a few weren't calculated. In rev-vdW-DF2 it grew the metal in 13 of 15 that did (7 if every adsorbate crowds every other, and 4 in RPBE), though two of those were only a Cu precursor's own decomposition. The count stayed at 13 until more of nitrogen's steps were added, which made it 14, but that came after these results had been seen, so the gain is no test. It grew the metal in just 2 of 12 more that had been set aside as poorer tests. It grew a conducting nitride in 2 of 10 that did, and only from 450 °C. Of 28 that gave an oxide, another nitride or nothing, it wrongly grew the conductor in 11 (4 with that crowding), and nothing in 14. With O₂ or O₃ as the only co-reactant, all 12 processes of Co, Cu, Ni and W really gave oxides, but it gave the metal in 7. It was off by a mean 122 K (23% of the absolute temperature; +89 K with its sign) in 11 lowest reported temperatures of growth, most of all on the nitrides, against 79 K for guessing their median. In 11 temperatures of decomposition, many only bounds and none on Cu or Ni, it was off by 264 K (51%; +264 K), or 135 K (26%; +84 K) with graphite, against 66 K. Those figures count as 650 °C the 2 that didn't grow below that, and the 7 that didn't decompose (1 with graphite)."], "members": [{"member": "Zr(CH3)2Cp2", "note": "None up to 923 K in RPBE. With shared crowding, 398 K. The precursor's carbon has no sink in the model's main runs, so any that stays shuts the face, and limits the growth by assumption. A lack of deposition by the precursor alone, or a window's upper end, is therefore no sign that it's stable. In the other limit, if its carbon can also become graphite with no barrier, which may be too easy, the precursor alone first goes on depositing at 500 °C in rev-vdW-DF2.", "rev-vdW-DF2": 373.0, "r²SCAN+rVV10": 398.0, "optB88-vdW": 423.0}, {"member": "Zr(CH3O)(MeCp)2(CH3)", "note": "None up to 923 K in RPBE. With shared crowding, 423 K. The precursor's carbon has no sink in the model's main runs, so any that stays shuts the face, and limits the growth by assumption. A lack of deposition by the precursor alone, or a window's upper end, is therefore no sign that it's stable. In the other limit, if its carbon can also become graphite with no barrier, which may be too easy, the precursor alone still stops up to 650 °C in rev-vdW-DF2. Other residues, or fragments that don't reach bare C, can still shut the face, so that is no sign of stability either.", "rev-vdW-DF2": 398.0, "r²SCAN+rVV10": 398.0, "optB88-vdW": 423.0}, {"member": "Zr(N(CH3)2)3Cp", "note": "None up to 923 K in RPBE. With shared crowding, 548 K. The precursor's carbon has no sink in the model's main runs, so any that stays shuts the face, and limits the growth by assumption. A lack of deposition by the precursor alone, or a window's upper end, is therefore no sign that it's stable. In the other limit, if its carbon can also become graphite with no barrier, which may be too easy, the precursor alone first goes on depositing at 500 °C in rev-vdW-DF2.", "rev-vdW-DF2": 523.0, "r²SCAN+rVV10": 548.0, "optB88-vdW": 498.0}, {"member": "Zr(N(CH3)2)4", "note": "None up to 923 K in RPBE. With shared crowding, 373 K. Any metal from the precursor by itself grows at this compound face's rates, though it would soon cover the face, so such growth may be false. The precursor's carbon has no sink in the model's main runs, so any that stays shuts the face, and limits the growth by assumption. A lack of deposition by the precursor alone, or a window's upper end, is therefore no sign that it's stable. In the other limit, if its carbon can also become graphite with no barrier, which may be too easy, the precursor alone first goes on depositing at 225 °C in rev-vdW-DF2. Near or below the simulated amounts of N*, DFT's layers rebuild the face or react, so their saturation is unsure, and a real face may go on reacting.", "rev-vdW-DF2": 348.0, "r²SCAN+rVV10": 423.0, "optB88-vdW": 348.0}, {"member": "ZrCp2Cl2", "note": "None up to 923 K in RPBE. With shared crowding, 398 K. The precursor's carbon has no sink in the model's main runs, so any that stays shuts the face, and limits the growth by assumption. A lack of deposition by the precursor alone, or a window's upper end, is therefore no sign that it's stable. In the other limit, if its carbon can also become graphite with no barrier, which may be too easy, the precursor alone first goes on depositing at 375 °C in rev-vdW-DF2.", "rev-vdW-DF2": 373.0, "r²SCAN+rVV10": 398.0, "optB88-vdW": 423.0}, {"member": "ZrCpCl3", "note": "None up to 923 K in RPBE. With shared crowding, 373 K. The precursor's carbon has no sink in the model's main runs, so any that stays shuts the face, and limits the growth by assumption. A lack of deposition by the precursor alone, or a window's upper end, is therefore no sign that it's stable. In the other limit, if its carbon can also become graphite with no barrier, which may be too easy, the precursor alone first goes on depositing at 450 °C in rev-vdW-DF2.", "rev-vdW-DF2": 473.0, "r²SCAN+rVV10": 498.0, "optB88-vdW": 473.0}], "agreement": {"margin": 25.0, "all methods": {"on_each_member's_sign": {"agree": 6, "disagree": 0}, "on_each_pair's_order": {"agree": 8, "disagree": 0, "too_close_to_tell": 7}}, "r²SCAN+rVV10 against rev-vdW-DF2": {"on_each_member's_sign": {"agree": 6, "disagree": 0}, "on_each_pair's_order": {"agree": 9, "disagree": 0, "too_close_to_tell": 6}, "mean_difference": 29.2, "mean_absolute_difference_as_percent_of_the_mean_size": 7.0, "mean_absolute_difference_in_changes_between_members_as_percent_of_their_mean_size": 31.2}, "optB88-vdW against rev-vdW-DF2": {"on_each_member's_sign": {"agree": 6, "disagree": 0}, "on_each_pair's_order": {"agree": 9, "disagree": 0, "too_close_to_tell": 6}, "mean_difference": 16.7, "mean_absolute_difference_as_percent_of_the_mean_size": 6.0, "mean_absolute_difference_in_changes_between_members_as_percent_of_their_mean_size": 45.8}}}, {"quantity": "the lowest temperature at which the precursor by itself goes on depositing if its carbon can also become graphite with no barrier, in K", "methods_and_checks": ["Our own mean-field simulations of thermal ALD on one face of the film, every 25 °C from 50 to 650 °C, with rate constants from plane-wave DFT: rev-vdW-DF2's structures and vibrations, and each functional's single points. The model has only the film's own surface and buries free carbon only where a quantity says so, so it can miss the decomposition that ends a real window. It assumes that by-products never return, so that an uphill cycle can run, that a dose of Si or B limits itself, and that just one layer of a compound film can react in a cycle, and mixes freely. It also assumes that H and a co-reactant's own species don't crowd the precursor's, though in DFT's layers they do. Many windows rest on that, so a note gives rev-vdW-DF2's value with shared crowding where it differs. Each cycle has its own list of steps, whose choice can change a carbon-bearing precursor's growth hundreds of times, and decide whether there is any. A full layer can jam, since a step's products need their whole size in it, which can give a false lack of growth. Growth can be very sensitive to those sizes: making one residue 7% smaller cut one cycle's a hundredfold, and giving fragments that differ only in H their own sizes, in place of one, moved some onsets by over 200 K, in several functionals alike. Growth counts as the film's where it's near its composition, the precursor doesn't go on depositing with its residues, and no one foreign solid stays favoured, with over one atom a nm² of its foreign elements on the face, through all the doses (in unlimited growth, the precursor's) of the last cycle, or of most of the last ones where they swing. One usually is after some dose, so a real film may be impure. Growth doesn't count as self-limited where a longer dose of the precursor, or of a co-reactant with Al or Zn, was found to raise the deposit steeply, to several layers. All four functionals put every checked deposition from a halide, a carbonyl or RuO4 too far uphill, by about half of its enthalpy's mean size, so a lack of growth, or etching, may be false even where they agree. This model missed our pass mark against published processes (70% of each outcome right, and temperatures within 50 K, better than guessing their median and 75% in order). So did an earlier version, whose cases guided its changes. It ran at its own doses, on flat faces, and is fitted to no case, but wasn't built blind to any. Growth counted, self-limited or not, at any temperature that the paper tried, unless one foreign solid stayed favoured. The figures are rev-vdW-DF2's. Its new cases are too few for a pass. Of 6 processes that grew the metal, it grew it in 3, but all of those are just old cases with one more dose. In 6 that grew an oxide or a nitride, it grew no metal, but nothing else either. For 7 precursors, its temperatures of decomposition were a mean 219 K from the published ones (42% of the absolute temperature; +162 K with its sign), or 120 K (23%; +40 K) if their carbon can become graphite, against 85 K for guessing their median. Many of the published ones are only upper bounds, and one is disputed. On the old cases, which are no test of the changes, it grew the metal in 19 of the 24 that did (RPBE in 4, and rev-vdW-DF2 in 2 if every adsorbate crowds every other), and wrongly in 3 of the 11 that didn't. It was off by 78 K (16%; +58 K) in 18 lowest reported temperatures of growth, against 47 K for guessing, and by 267 K (50%; +255 K) in 8 of decomposition, or 126 K (24%; +37 K) with graphite, against 86 K. Temperatures outside 50 to 650 °C count as those ends, and without graphite 9 of the 15 precursors didn't decompose below 650 °C. Most of the processes that grew the metal burn the ligands of Ru, Rh or Ir, and none confirms the model's growth from a chloride, or of a silicide or an aluminide. The model also missed our pass mark on published processes for Co, Cu, Ni, Pt, W and four nitrides, with no silicide or aluminide among them. They were listed beforehand, but the model was then changed after runs on closely related cycles, and a few weren't calculated. In rev-vdW-DF2 it grew the metal in 13 of 15 that did (7 if every adsorbate crowds every other, and 4 in RPBE), though two of those were only a Cu precursor's own decomposition. The count stayed at 13 until more of nitrogen's steps were added, which made it 14, but that came after these results had been seen, so the gain is no test. It grew the metal in just 2 of 12 more that had been set aside as poorer tests. It grew a conducting nitride in 2 of 10 that did, and only from 450 °C. Of 28 that gave an oxide, another nitride or nothing, it wrongly grew the conductor in 11 (4 with that crowding), and nothing in 14. With O₂ or O₃ as the only co-reactant, all 12 processes of Co, Cu, Ni and W really gave oxides, but it gave the metal in 7. It was off by a mean 122 K (23% of the absolute temperature; +89 K with its sign) in 11 lowest reported temperatures of growth, most of all on the nitrides, against 79 K for guessing their median. In 11 temperatures of decomposition, many only bounds and none on Cu or Ni, it was off by 264 K (51%; +264 K), or 135 K (26%; +84 K) with graphite, against 66 K. Those figures count as 650 °C the 2 that didn't grow below that, and the 7 that didn't decompose (1 with graphite)."], "members": [{"member": "Zr(CH3)2Cp2", "note": "No temperature can be given in RPBE. The precursor's carbon has no sink in the model's main runs, so any that stays shuts the face, and limits the growth by assumption. A lack of deposition by the precursor alone, or a window's upper end, is therefore no sign that it's stable. In the other limit, if its carbon can also become graphite with no barrier, which may be too easy, the precursor alone first goes on depositing at 500 °C in rev-vdW-DF2.", "rev-vdW-DF2": 773.0, "r²SCAN+rVV10": 823.0, "optB88-vdW": 748.0}, {"member": "Zr(CH3O)(MeCp)2(CH3)", "note": "No temperature can be given in rev-vdW-DF2, r²SCAN+rVV10, optB88-vdW and RPBE. The precursor's carbon has no sink in the model's main runs, so any that stays shuts the face, and limits the growth by assumption. A lack of deposition by the precursor alone, or a window's upper end, is therefore no sign that it's stable. In the other limit, if its carbon can also become graphite with no barrier, which may be too easy, the precursor alone still stops up to 650 °C in rev-vdW-DF2. Other residues, or fragments that don't reach bare C, can still shut the face, so that is no sign of stability either."}, {"member": "Zr(N(CH3)2)3Cp", "note": "No temperature can be given in RPBE. The precursor's carbon has no sink in the model's main runs, so any that stays shuts the face, and limits the growth by assumption. A lack of deposition by the precursor alone, or a window's upper end, is therefore no sign that it's stable. In the other limit, if its carbon can also become graphite with no barrier, which may be too easy, the precursor alone first goes on depositing at 500 °C in rev-vdW-DF2.", "rev-vdW-DF2": 773.0, "r²SCAN+rVV10": 823.0, "optB88-vdW": 748.0}, {"member": "Zr(N(CH3)2)4", "note": "No temperature can be given in RPBE. Any metal from the precursor by itself grows at this compound face's rates, though it would soon cover the face, so such growth may be false. The precursor's carbon has no sink in the model's main runs, so any that stays shuts the face, and limits the growth by assumption. A lack of deposition by the precursor alone, or a window's upper end, is therefore no sign that it's stable. In the other limit, if its carbon can also become graphite with no barrier, which may be too easy, the precursor alone first goes on depositing at 225 °C in rev-vdW-DF2. Near or below the simulated amounts of N*, DFT's layers rebuild the face or react, so their saturation is unsure, and a real face may go on reacting.", "rev-vdW-DF2": 498.0, "r²SCAN+rVV10": 573.0, "optB88-vdW": 498.0}, {"member": "ZrCp2Cl2", "note": "No temperature can be given in RPBE. The precursor's carbon has no sink in the model's main runs, so any that stays shuts the face, and limits the growth by assumption. A lack of deposition by the precursor alone, or a window's upper end, is therefore no sign that it's stable. In the other limit, if its carbon can also become graphite with no barrier, which may be too easy, the precursor alone first goes on depositing at 375 °C in rev-vdW-DF2.", "rev-vdW-DF2": 648.0, "r²SCAN+rVV10": 698.0, "optB88-vdW": 723.0}, {"member": "ZrCpCl3", "note": "No temperature can be given in RPBE. The precursor's carbon has no sink in the model's main runs, so any that stays shuts the face, and limits the growth by assumption. A lack of deposition by the precursor alone, or a window's upper end, is therefore no sign that it's stable. In the other limit, if its carbon can also become graphite with no barrier, which may be too easy, the precursor alone first goes on depositing at 450 °C in rev-vdW-DF2.", "rev-vdW-DF2": 723.0, "r²SCAN+rVV10": 748.0, "optB88-vdW": 723.0}], "agreement": {"margin": 25.0, "all methods": {"on_each_member's_sign": {"agree": 5, "disagree": 0}, "on_each_pair's_order": {"agree": 4, "disagree": 0, "too_close_to_tell": 6}}, "r²SCAN+rVV10 against rev-vdW-DF2": {"on_each_member's_sign": {"agree": 5, "disagree": 0}, "on_each_pair's_order": {"agree": 9, "disagree": 0, "too_close_to_tell": 1}, "mean_difference": 50.0, "mean_absolute_difference_as_percent_of_the_mean_size": 7.3, "mean_absolute_difference_in_changes_between_members_as_percent_of_their_mean_size": 14.8}, "optB88-vdW against rev-vdW-DF2": {"on_each_member's_sign": {"agree": 5, "disagree": 0}, "on_each_pair's_order": {"agree": 4, "disagree": 0, "too_close_to_tell": 6}, "mean_difference": 5.0, "mean_absolute_difference_as_percent_of_the_mean_size": 3.7, "mean_absolute_difference_in_changes_between_members_as_percent_of_their_mean_size": 33.3}}}, {"quantity": "the width of the film's window of self-limited growth up to 400 °C, in K (25 for each temperature in it)", "methods_and_checks": ["Our own mean-field simulations of thermal ALD on one face of the film, every 25 °C from 50 to 650 °C, with rate constants from plane-wave DFT: rev-vdW-DF2's structures and vibrations, and each functional's single points. The model has only the film's own surface and buries free carbon only where a quantity says so, so it can miss the decomposition that ends a real window. It assumes that by-products never return, so that an uphill cycle can run, that a dose of Si or B limits itself, and that just one layer of a compound film can react in a cycle, and mixes freely. It also assumes that H and a co-reactant's own species don't crowd the precursor's, though in DFT's layers they do. Many windows rest on that, so a note gives rev-vdW-DF2's value with shared crowding where it differs. Each cycle has its own list of steps, whose choice can change a carbon-bearing precursor's growth hundreds of times, and decide whether there is any. A full layer can jam, since a step's products need their whole size in it, which can give a false lack of growth. Growth can be very sensitive to those sizes: making one residue 7% smaller cut one cycle's a hundredfold, and giving fragments that differ only in H their own sizes, in place of one, moved some onsets by over 200 K, in several functionals alike. Growth counts as the film's where it's near its composition, the precursor doesn't go on depositing with its residues, and no one foreign solid stays favoured, with over one atom a nm² of its foreign elements on the face, through all the doses (in unlimited growth, the precursor's) of the last cycle, or of most of the last ones where they swing. One usually is after some dose, so a real film may be impure. Growth doesn't count as self-limited where a longer dose of the precursor, or of a co-reactant with Al or Zn, was found to raise the deposit steeply, to several layers. All four functionals put every checked deposition from a halide, a carbonyl or RuO4 too far uphill, by about half of its enthalpy's mean size, so a lack of growth, or etching, may be false even where they agree. This model missed our pass mark against published processes (70% of each outcome right, and temperatures within 50 K, better than guessing their median and 75% in order). So did an earlier version, whose cases guided its changes. It ran at its own doses, on flat faces, and is fitted to no case, but wasn't built blind to any. Growth counted, self-limited or not, at any temperature that the paper tried, unless one foreign solid stayed favoured. The figures are rev-vdW-DF2's. Its new cases are too few for a pass. Of 6 processes that grew the metal, it grew it in 3, but all of those are just old cases with one more dose. In 6 that grew an oxide or a nitride, it grew no metal, but nothing else either. For 7 precursors, its temperatures of decomposition were a mean 219 K from the published ones (42% of the absolute temperature; +162 K with its sign), or 120 K (23%; +40 K) if their carbon can become graphite, against 85 K for guessing their median. Many of the published ones are only upper bounds, and one is disputed. On the old cases, which are no test of the changes, it grew the metal in 19 of the 24 that did (RPBE in 4, and rev-vdW-DF2 in 2 if every adsorbate crowds every other), and wrongly in 3 of the 11 that didn't. It was off by 78 K (16%; +58 K) in 18 lowest reported temperatures of growth, against 47 K for guessing, and by 267 K (50%; +255 K) in 8 of decomposition, or 126 K (24%; +37 K) with graphite, against 86 K. Temperatures outside 50 to 650 °C count as those ends, and without graphite 9 of the 15 precursors didn't decompose below 650 °C. Most of the processes that grew the metal burn the ligands of Ru, Rh or Ir, and none confirms the model's growth from a chloride, or of a silicide or an aluminide. The model also missed our pass mark on published processes for Co, Cu, Ni, Pt, W and four nitrides, with no silicide or aluminide among them. They were listed beforehand, but the model was then changed after runs on closely related cycles, and a few weren't calculated. In rev-vdW-DF2 it grew the metal in 13 of 15 that did (7 if every adsorbate crowds every other, and 4 in RPBE), though two of those were only a Cu precursor's own decomposition. The count stayed at 13 until more of nitrogen's steps were added, which made it 14, but that came after these results had been seen, so the gain is no test. It grew the metal in just 2 of 12 more that had been set aside as poorer tests. It grew a conducting nitride in 2 of 10 that did, and only from 450 °C. Of 28 that gave an oxide, another nitride or nothing, it wrongly grew the conductor in 11 (4 with that crowding), and nothing in 14. With O₂ or O₃ as the only co-reactant, all 12 processes of Co, Cu, Ni and W really gave oxides, but it gave the metal in 7. It was off by a mean 122 K (23% of the absolute temperature; +89 K with its sign) in 11 lowest reported temperatures of growth, most of all on the nitrides, against 79 K for guessing their median. In 11 temperatures of decomposition, many only bounds and none on Cu or Ni, it was off by 264 K (51%; +264 K), or 135 K (26%; +84 K) with graphite, against 66 K. Those figures count as 650 °C the 2 that didn't grow below that, and the 7 that didn't decompose (1 with graphite)."], "members": [{"member": "Zr(CH3)2Cp2", "note": "The precursor's carbon has no sink in the model's main runs, so any that stays shuts the face, and limits the growth by assumption. A lack of deposition by the precursor alone, or a window's upper end, is therefore no sign that it's stable. In the other limit, if its carbon can also become graphite with no barrier, which may be too easy, the precursor alone first goes on depositing at 500 °C in rev-vdW-DF2. Up to 400 °C the film is etched as ZrCl4 in only some functionals (375 to 400 °C in rev-vdW-DF2; 275 to 400 °C in optB88-vdW; 275 to 300 °C in RPBE), so that may be their error.", "rev-vdW-DF2": 0.0, "r²SCAN+rVV10": 0.0, "optB88-vdW": 0.0, "RPBE": 0.0}, {"member": "Zr(CH3O)(MeCp)2(CH3)", "note": "The precursor's carbon has no sink in the model's main runs, so any that stays shuts the face, and limits the growth by assumption. A lack of deposition by the precursor alone, or a window's upper end, is therefore no sign that it's stable. In the other limit, if its carbon can also become graphite with no barrier, which may be too easy, the precursor alone still stops up to 650 °C in rev-vdW-DF2. Other residues, or fragments that don't reach bare C, can still shut the face, so that is no sign of stability either. Up to 400 °C the film is etched as ZrCl4 in only some functionals (350 to 400 °C in optB88-vdW), so that may be their error.", "rev-vdW-DF2": 0.0, "r²SCAN+rVV10": 0.0, "optB88-vdW": 0.0, "RPBE": 0.0}, {"member": "Zr(N(CH3)2)3Cp", "note": "The precursor's carbon has no sink in the model's main runs, so any that stays shuts the face, and limits the growth by assumption. A lack of deposition by the precursor alone, or a window's upper end, is therefore no sign that it's stable. In the other limit, if its carbon can also become graphite with no barrier, which may be too easy, the precursor alone first goes on depositing at 500 °C in rev-vdW-DF2. Up to 400 °C the film is etched as ZrCl4 in only some functionals (375 to 400 °C in rev-vdW-DF2; 325 to 400 °C in optB88-vdW; 275 to 300 °C in RPBE), so that may be their error.", "rev-vdW-DF2": 0.0, "r²SCAN+rVV10": 0.0, "optB88-vdW": 0.0, "RPBE": 0.0}, {"member": "Zr(N(CH3)2)4", "note": "Any metal from the precursor by itself grows at this compound face's rates, though it would soon cover the face, so such growth may be false. The precursor's carbon has no sink in the model's main runs, so any that stays shuts the face, and limits the growth by assumption. A lack of deposition by the precursor alone, or a window's upper end, is therefore no sign that it's stable. In the other limit, if its carbon can also become graphite with no barrier, which may be too easy, the precursor alone first goes on depositing at 225 °C in rev-vdW-DF2. Up to 400 °C the film is etched as ZrCl4 in only some functionals (275 to 325 °C in RPBE), so that may be their error. In rev-vdW-DF2 at 300 to 400 °C a dose converts or removes nearly all of the main solid in the one layer within reach, so with a deeper reach it might go on. Near or below the simulated amounts of N*, DFT's layers rebuild the face or react, so their saturation is unsure, and a real face may go on reacting.", "rev-vdW-DF2": 0.0, "r²SCAN+rVV10": 0.0, "optB88-vdW": 0.0, "RPBE": 0.0}, {"member": "ZrBr4", "note": "No calculated solid limits how fast AlHCl2 can leave, so that volatility is assumed. Up to 400 °C the film is etched as ZrCl4 in only some functionals (275 to 400 °C in optB88-vdW; 275 to 325 °C in RPBE), so that may be their error. In rev-vdW-DF2 at 350 to 400 °C a dose converts or removes nearly all of the main solid in the one layer within reach, so with a deeper reach it might go on.", "rev-vdW-DF2": 0.0, "r²SCAN+rVV10": 0.0, "optB88-vdW": 0.0, "RPBE": 0.0}, {"member": "ZrCl4", "note": "No calculated solid limits how fast AlHCl2 can leave, so that volatility is assumed. In rev-vdW-DF2 at 375 to 400 °C a dose converts or removes nearly all of the main solid in the one layer within reach, so with a deeper reach it might go on.", "rev-vdW-DF2": 0.0, "r²SCAN+rVV10": 0.0, "optB88-vdW": 0.0}, {"member": "ZrCp2Cl2", "note": "The precursor's carbon has no sink in the model's main runs, so any that stays shuts the face, and limits the growth by assumption. A lack of deposition by the precursor alone, or a window's upper end, is therefore no sign that it's stable. In the other limit, if its carbon can also become graphite with no barrier, which may be too easy, the precursor alone first goes on depositing at 375 °C in rev-vdW-DF2. Up to 400 °C the film is etched as ZrCl4 in only some functionals (275 to 325 and 375 to 400 °C in optB88-vdW), so that may be their error.", "rev-vdW-DF2": 0.0, "r²SCAN+rVV10": 0.0, "optB88-vdW": 0.0, "RPBE": 0.0}, {"member": "ZrCpCl3", "note": "The precursor's carbon has no sink in the model's main runs, so any that stays shuts the face, and limits the growth by assumption. A lack of deposition by the precursor alone, or a window's upper end, is therefore no sign that it's stable. In the other limit, if its carbon can also become graphite with no barrier, which may be too easy, the precursor alone first goes on depositing at 450 °C in rev-vdW-DF2. Up to 400 °C the film is etched as ZrCl4 in only some functionals (300 to 325 and 375 to 400 °C in optB88-vdW), so that may be their error.", "rev-vdW-DF2": 0.0, "r²SCAN+rVV10": 0.0, "optB88-vdW": 0.0, "RPBE": 0.0}, {"member": "ZrF4", "note": "No calculated solid limits how fast AlHCl2 can leave, so that volatility is assumed. AlF or AlF3 or ZrF3 leaves as fast as its vapour pressure in the model allows at 400 °C in rev-vdW-DF2; 425 to 600 °C in r²SCAN+rVV10; 450 to 475 °C in optB88-vdW. That rate is an upper bound, and the pressure can be several powers of ten off, so any etching, onset or end of growth there is unsure. In rev-vdW-DF2 ZrF4's dose is over 10,000 times its vapour pressure at 50 to 225 °C, so it would probably just condense there. The model doesn't let it, so any growth there may be false. Up to 400 °C the film is etched as ZrCl4 in only some functionals (275 to 400 °C in optB88-vdW; 275 to 325 °C in RPBE), so that may be their error. Whether the film grows up to 400 °C in rev-vdW-DF2 is reversed if a metal atom can join or leave the film with one halogen, as at a kink. In rev-vdW-DF2 at 400 °C a dose converts or removes nearly all of the main solid in the one layer within reach, so with a deeper reach it might go on.", "rev-vdW-DF2": 0.0, "r²SCAN+rVV10": 0.0, "optB88-vdW": 0.0, "RPBE": 0.0}, {"member": "ZrI4", "note": "No calculated solid limits how fast AlHCl2 can leave, so that volatility is assumed. Up to 400 °C the film is etched as ZrCl4 in only some functionals (275 to 400 °C in optB88-vdW; 275 to 325 °C in RPBE), so that may be their error. In rev-vdW-DF2 at 275 to 400 °C a dose converts or removes nearly all of the main solid in the one layer within reach, so with a deeper reach it might go on.", "rev-vdW-DF2": 0.0, "r²SCAN+rVV10": 0.0, "optB88-vdW": 0.0, "RPBE": 0.0}]}]}